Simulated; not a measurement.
{"property": "local vibrational modes of a defect", "host": "zinc-blende BAs", "formula": "BAs", "defect": "C on a site of As paired with an interstitial H", "symbol": "C_As–H_i", "charge": "0", "space_group_of_the_host": "F-43m", "series": ["Local modes of an interstitial H paired with another defect, in zinc-blende BAs", "Local modes of C_As–H_i in zinc-blende BAs, by charge", "Local modes of C_As–H_i(0) across hosts"], "method": "Every value is calculated by DFT, and not measured, in the plane-wave PAW program VASP 6.6.1, and is in the meta-GGA r²SCAN unless it's under another method's name. The cell has 64 sites, on the lattice of r²SCAN in our DFT code, with a shifted 2×2×2 k-mesh, a cutoff of 500 eV and the PAW files As_GW, B_GW, C_GW_new and H_GW. Each run began with a rough one in PBEsol. The form and spin that it starts from were the lowest at this charge in HSE06, in a search of many sites, shapes and spins in our DFT code, on an earlier build, in which this charge is stable for some Fermi levels. That leaves out states whose carrier spreads into the host's bands. Such a search misses a lower form in about 4% of cases. r²SCAN relaxed that start, and moved each light atom (H#1 and C#2) by ±0.02 Å along three axes. The other force constants began as the perfect supercell's in r²SCAN, with guessed springs for new bonds. Those that a local mode needs were then calculated, by further moves along it, until at least 95% of it lay along calculated moves. That analysis is by our own code. To compare methods, r²SCAN, the screened hybrid HSE06 and the GGAs PBEsol and RPBE were each set to relax the defect in a cell of 64 sites with one k-point, and to move it there along the highest of those modes, up to three (only the highest of a degenerate set), allowing for a small change in their shape. All keep that one lattice. Each method's own would change its values. A stretch's anharmonic levels solve Schrödinger's equation on r²SCAN's curve along that mode alone. That leaves out its coupling to bends, rotation and the neighbours' own motion, which matters most for H between two atoms or in a strong hydrogen bond. There is no dispersion term, spin–orbit coupling, temperature or zero-point expansion of the lattice.", "lab_check": "For modes of H, r²SCAN passed a check against 43 measured lines, mostly stretches, in Si, Ge, III–V and II–VI compounds and oxides. Taking the anharmonic fundamental where one is given, it was 3.3% off on average and 12% at worst, and its changes between defects in one host were 15% off, with the right sign in all 61 that were over 3%. Ten of those stretches have only a harmonic value, which was 5% too high on average. With the same anharmonic shifts, HSE06 was about 4% off (mostly too high), PBEsol 6% (mostly too low) and RPBE 3%. For modes of heavier atoms, r²SCAN passed a check against 45 measured lines in semiconductors, with none in an oxide. It found no mode for one. Its harmonic values of the rest were 2.0% off on average and 9% at worst, and its changes between defects in one host were 8% off, with the right sign in 269 of the 270 that were over 3%. HSE06 was about 2% off, and PBEsol and RPBE 3 to 4% too low. Over both H and heavier atoms, 45 isotope shifts were 4.6% off. Most of the measured lines were read in abstracts, reviews and tables, and no mode in a gap of the host's bands was among them.", "known_error": "No larger cell was tried in this host. In silicon, a cell of this size with this k-mesh mostly gave wavenumbers up to 3% lower than one of 216 sites, and another structure for H beside Pt or Ag. Harder PAW files at 950 eV changed 115 defects' modes by 0.5% on average and 7% at most. Moving every atom changed three defects' by at most 0.2%. A mode near a band's edge can count as local in one cell and not in another, and one can be missed if it's weakly localised, above all in a gap, or if it lies mostly on a displaced neighbour. Under 1,000 cm⁻¹ HSE06's values, which come from its forces, are now and then rough. ", "definitions": "A local mode here lies outside the perfect crystal's phonon bands (over 1% above their top, or in a gap and 2.5% clear of them), and has at least 30% of its kinetic energy on the light atoms and their neighbours. The defect's other atoms may have modes of their own, which are given apart, and only where they were calculated and lie over 2% above the bands. The point group is that of the atoms within about 3 Å of the defect, to 0.05 Å. Modes that it makes degenerate are given as one, at their mean, since the cell's shape and its k-points can split them, and can lower the point group too. Wavenumbers are harmonic unless they're called anharmonic, and are for each element's commonest isotope. Whether a mode shows in infrared absorption or Raman scattering isn't calculated. A light atom's force constants and own wavenumbers are with every other atom held, along its three principal axes, and aren't lines of a spectrum. Its quartiles are those of the wavenumbers among which its kinetic energy along that axis is shared once all atoms move. Inside the host's bands these are rough, since they rest mostly on the perfect crystal's force constants, and are no sharp lines. A small v is a vacancy.", "structure_in_r²SCAN": {"shape": "One H lies between the sites, with 1 C at 1.23 Å and 1 B at 1.42 Å. One C lies 0.35 Å from a 4-fold site of As, with 1 H at 1.23 Å and 3 B at 1.70 Å. Those two atoms are 1.23 Å apart.", "point_group": "C3v", "atoms_Å": {"H#1": "0.000 0.000 0.000", "C#2": "-0.709 -0.709 0.708", "B#3": "0.819 0.819 -0.820", "B#4": "0.451 -1.584 1.584", "B#5": "-1.584 -1.584 -0.451", "B#6": "-1.584 0.451 1.584"}, "largest_force_left_eV/Å": 0.007}, "electrons_in_r²SCAN": {"net_spin_μB": 0, "least_gap_within_one_spin_at_the_k_point_eV": 1.27, "energies_of_other_net_spins_above_it_unrelaxed_with_64_sites_and_one_k_point_eV": {"2 μB": 1.43}}, "top_of_the_host's_phonon_bands_in_r²SCAN": "732 cm⁻¹, from the force constants of a perfect cell of 216 sites. Those lack the long-range field of the longest longitudinal optical waves, which may lie higher, or in a gap. Without that field a gap among the optical bands can also close, and a mode in it then isn't listed.", "local_modes": [{"r²SCAN_wavenumber_cm⁻¹": 1845, "degeneracy": 1, "lies": "152% above the host's phonon bands", "motion": "It mainly stretches C#2–H#1.", "shares_of_its_kinetic_energy": {"H#1": 0.98}, "moves_for_a_longest_of_1": {"H#1": "0.58 0.58 -0.58"}, "changes_of_bonds_with_those_moves": {"H#1–C#2": 1.04, "H#1–B#3": -1.0}, "direction_of_H#1's_move": "0° from a ⟨111⟩ direction", "isotopes_in_r²SCAN": [{"change": "D in place of H at H#1", "wavenumber_cm⁻¹": 1322, "shift_cm⁻¹": -523.9, "ratio_of_H's_to_D's": 1.396}], "anharmonic_in_r²SCAN": {"fundamental_cm⁻¹": "not given, as the stretch pulls on the neighbours too hard for one coordinate to describe it, which makes its harmonic value rough too", "change_in_C#2–H#1_in_Å_and_energy_in_eV": ["-0.351 1.722", "-0.176 0.268", "0.000 0.000", "0.176 0.156", "0.351 0.705", "0.527 2.246"]}, "by_method_with_64_sites_and_one_k_point_cm⁻¹": {"r²SCAN": 1891, "HSE06": 1936, "PBEsol": 1875, "RPBE": 1881}, "methods'_range_as_%_of_their_mean": 3.2}, {"r²SCAN_wavenumber_cm⁻¹": 831, "degeneracy": 2, "split_in_this_cell_into_cm⁻¹": [832, 830], "lies": "14% above the host's phonon bands", "motion": "It's shared by H#1 and C#2.", "shares_of_its_kinetic_energy": {"H#1": 0.5, "C#2": 0.31, "B#4": 0.06, "B#6": 0.06, "B#5": 0.06}, "isotopes_in_r²SCAN": [{"change": "D in place of H at H#1", "no_value": "It then mixes with other modes, or no longer counts as local."}, {"change": "¹³C in place of ¹²C at C#2", "wavenumber_cm⁻¹": 823, "shift_cm⁻¹": -8.0}], "by_method_with_64_sites_and_one_k_point_cm⁻¹": {"r²SCAN": 823, "HSE06": 793, "PBEsol": 765, "RPBE": 790}, "methods'_range_as_%_of_their_mean": 7.3}, {"r²SCAN_wavenumber_cm⁻¹": 791, "degeneracy": 2, "split_in_this_cell_into_cm⁻¹": [791, 791], "lies": "8% above the host's phonon bands", "motion": "It's shared by H#1 and C#2.", "shares_of_its_kinetic_energy": {"H#1": 0.28, "C#2": 0.26, "B#4": 0.14, "B#6": 0.14, "B#5": 0.14}, "isotopes_in_r²SCAN": [{"change": "D in place of H at H#1", "no_value": "It then mixes with other modes, or no longer counts as local."}, {"change": "¹³C in place of ¹²C at C#2", "wavenumber_cm⁻¹": 781, "shift_cm⁻¹": -9.9}], "by_method_with_64_sites_and_one_k_point_cm⁻¹": {"r²SCAN": 807, "HSE06": 843, "PBEsol": 827, "RPBE": 831}, "methods'_range_as_%_of_their_mean": 4.3}, {"r²SCAN_wavenumber_cm⁻¹": 781, "degeneracy": 1, "lies": "7% above the host's phonon bands", "shares_of_its_kinetic_energy": {"C#2": 0.49, "B#5": 0.13, "B#4": 0.12, "B#6": 0.12, "B#3": 0.08}, "moves_for_a_longest_of_1": {"H#1": "-0.15 -0.18 0.07", "C#2": "-0.59 -0.59 0.56", "B#3": "0.24 0.24 -0.25", "B#4": "0.18 0.35 -0.34", "B#5": "0.36 0.36 -0.17", "B#6": "0.34 0.19 -0.33"}, "changes_of_bonds_with_those_moves": {"H#1–C#2": 0.77, "H#1–B#3": 0.65, "C#2–B#5": -0.48, "C#2–B#4": -0.42, "C#2–B#6": -0.41}, "direction_of_C#2's_move": "1° from a ⟨111⟩ direction", "isotopes_in_r²SCAN": [{"change": "¹³C in place of ¹²C at C#2", "wavenumber_cm⁻¹": 766, "shift_cm⁻¹": -14.4}]}, {"r²SCAN_wavenumber_cm⁻¹": 582, "degeneracy": 2, "split_in_this_cell_into_cm⁻¹": [583, 581], "lies": "in the gap between the host's phonon bands, from 324 to 615 cm⁻¹", "shares_of_its_kinetic_energy": {"B#6": 0.23, "B#5": 0.22, "B#4": 0.22, "H#1": 0.12}, "isotopes_in_r²SCAN": [{"change": "D in place of H at H#1", "no_value": "It then mixes with other modes, or no longer counts as local."}]}, {"r²SCAN_wavenumber_cm⁻¹": 555, "degeneracy": 1, "lies": "in the gap between the host's phonon bands, from 324 to 615 cm⁻¹", "motion": "It's mostly a motion of other atoms, with under a tenth of its kinetic energy on H#1 and C#2.", "shares_of_its_kinetic_energy": {"B#4": 0.29, "B#5": 0.29, "B#6": 0.29}, "moves_for_a_longest_of_1": {"B#4": "0.00 -0.72 -0.70", "B#5": "-0.70 0.72 -0.01", "B#6": "0.71 0.00 0.70"}}, {"r²SCAN_wavenumber_cm⁻¹": 551, "degeneracy": 1, "lies": "in the gap between the host's phonon bands, from 324 to 615 cm⁻¹", "shares_of_its_kinetic_energy": {"B#3": 0.26, "B#4": 0.16, "B#6": 0.16, "B#5": 0.15, "C#2": 0.12}, "moves_for_a_longest_of_1": {"H#1": "-0.36 -0.38 0.38", "C#2": "-0.37 -0.37 0.36", "B#3": "0.58 0.58 -0.57", "B#4": "-0.47 -0.45 0.44", "B#5": "-0.44 -0.43 0.46", "B#6": "-0.44 -0.46 0.44"}, "changes_of_bonds_with_those_moves": {"H#1–B#3": 1.65}, "isotopes_in_r²SCAN": [{"change": "¹³C in place of ¹²C at C#2", "wavenumber_cm⁻¹": 549, "shift_cm⁻¹": -2.6}]}, {"r²SCAN_wavenumber_cm⁻¹": 425, "degeneracy": 2, "split_in_this_cell_into_cm⁻¹": [425, 425], "lies": "in the gap between the host's phonon bands, from 324 to 615 cm⁻¹", "shares_of_its_kinetic_energy": {"C#2": 0.33, "B#4": 0.15, "B#6": 0.15, "B#5": 0.12, "B#3": 0.07, "H#1": 0.03}, "isotopes_in_r²SCAN": [{"change": "D in place of H at H#1", "wavenumber_cm⁻¹": 413, "shift_cm⁻¹": -11.7, "ratio_of_H's_to_D's": 1.028}, {"change": "¹³C in place of ¹²C at C#2", "wavenumber_cm⁻¹": 419, "shift_cm⁻¹": -5.8}]}, {"r²SCAN_wavenumber_cm⁻¹": 423, "degeneracy": "unclear, as this cell splits it from a partner, or mixes it with another mode, or its partner was missed", "lies": "in the gap between the host's phonon bands, from 324 to 615 cm⁻¹", "shares_of_its_kinetic_energy": {"B#3": 0.35, "C#2": 0.29, "B#5": 0.1, "B#6": 0.05, "B#4": 0.04}, "moves_for_a_longest_of_1": {"H#1": "0.32 0.53 0.23", "C#2": "0.51 0.70 0.00", "B#3": "0.58 0.60 -0.55", "B#4": "0.15 0.29 0.09", "B#5": "0.28 0.38 0.27", "B#6": "0.15 0.31 0.13"}, "changes_of_bonds_with_those_moves": {"H#1–C#2": -0.35, "H#1–B#3": 0.64}, "direction_of_C#2's_move": "9° from a ⟨110⟩ direction", "isotopes_in_r²SCAN": [{"change": "¹³C in place of ¹²C at C#2", "wavenumber_cm⁻¹": 417, "shift_cm⁻¹": -5.3}, {"change": "¹⁰B in place of ¹¹B at B#3", "wavenumber_cm⁻¹": 433, "shift_cm⁻¹": 10.1}]}], "light_atoms_in_r²SCAN": [{"atom": "H#1", "neighbours_Å": {"C#2": 1.227, "B#3": 1.419}, "angle_between_them_°": 180, "principal_axes": [{"axis": "-0.58 -0.58 0.58", "force_constant_eV/Å²": 12.4, "own_wavenumber_cm⁻¹": 1826, "quartiles_cm⁻¹": [1850, 1850, 1850]}, {"axis": "0.20 0.59 0.79", "force_constant_eV/Å²": 2.2, "own_wavenumber_cm⁻¹": 771, "quartiles_cm⁻¹": [790, 830, 830]}, {"axis": "-0.79 0.57 -0.22", "force_constant_eV/Å²": 2.18, "own_wavenumber_cm⁻¹": 768, "quartiles_cm⁻¹": [790, 790, 830]}], "harmonic_zero_point_energy_saved_by_D_meV": 60}, {"atom": "C#2", "neighbours_Å": {"H#1": 1.227, "B#5": 1.696, "B#4": 1.696, "B#6": 1.696}, "principal_axes": [{"axis": "-0.59 -0.58 0.56", "force_constant_eV/Å²": 20.4, "own_wavenumber_cm⁻¹": 680, "quartiles_cm⁻¹": [420, 780, 780]}, {"axis": "0.33 0.46 0.82", "force_constant_eV/Å²": 20.3, "own_wavenumber_cm⁻¹": 678, "quartiles_cm⁻¹": [420, 790, 830]}, {"axis": "-0.74 0.67 -0.09", "force_constant_eV/Å²": 20.3, "own_wavenumber_cm⁻¹": 678, "quartiles_cm⁻¹": [430, 790, 830]}]}], "bonds_by_method_with_64_sites_and_one_k_point_Å": {"H#1–C#2": {"r²SCAN": 1.23, "HSE06": 1.223, "PBEsol": 1.246, "RPBE": 1.239}}, "host_crystal": {"primitive_cell_Å": ["2.3922 -2.3922 0.0000", "-2.3922 0.0000 -2.3922", "2.3922 2.3922 0.0000"], "supercell_matrices": {"64 sites": [[-2, 0, 2], [-2, 0, -2], [-2, -4, -2]]}}, "run_times": ["r²SCAN relaxation, force constants and local modes, in VASP, in the small cell, on a 2×2×2 k-mesh (65 atoms): 3,057 s on 32 vCPUs (AMD EPYC).", "r²SCAN relaxation and displacements, in VASP, in the small cell (65 atoms): 281 s on 16 vCPUs (Intel Xeon).", "HSE06 relaxation and displacements, in VASP, in the small cell (65 atoms): 430 s on 32 vCPUs (AMD EPYC).", "PBEsol relaxation and displacements, in VASP, in the small cell (65 atoms): 86 s on 16 vCPUs (Intel Xeon).", "RPBE relaxation and displacements, in VASP, in the small cell (65 atoms): 129 s on 16 vCPUs (Intel Xeon).", "r²SCAN single point at another spin, in VASP, in the small cell (65 atoms): 47 s on 16 vCPUs (AMD EPYC)."]}